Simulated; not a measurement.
{"material": "F-43m AlAs(110) on Fd-3m La₂Zr₂O₇(110)", "family": "junctions of semiconductors and insulators", "design": {"substrate": "La2Zr2O7", "film": "AlAs", "fit": 1}, "method": "One abrupt interface between two stoichiometric slabs in vacuum, at 0 K, with the film strained to the substrate. Indices are on the axes of each space group's standard setting. Each crystal was relaxed beforehand in r²SCAN+rVV10 in VASP. The learned potential PET-MAD ranked its faces and endings, and with D3 chose the arrangement, and but for magnetic metals and some other magnets set the film's thinning and inner displacements and each slab's far face, which DFT holds as they are. r²SCAN+rVV10 in our DFT code (PAW, 480 eV, dipole correction) relaxed up to 6 Å on each side of the interface, and the same atoms of each slab alone, for up to three pairs of endings. The values are those of the pair with the highest work of separation less the cost of its two cuts, which is the potential's less what the bare slabs gain in DFT. Band edges are those of the unstrained bulk crystals in HSE06, plus any spin–orbit shift from r²SCAN in VASP, lined up by the atoms' potentials in each slab's middle, and followed to the interface along any field there.", "check_against_measurements": {"summary": "The valence offsets were compared with published measurements on 103 pairs, whatever face was measured, and the conduction offsets on 40, many of them derived from measured gaps. They were 0.91 and 0.93 eV off (root mean square). Half of the valence offsets were within 0.38 eV, but 19 missed by over 1 eV, and the worst by 3.9 eV. Sorted afterwards, those with a face that is said to be made neutral by a partly filled plane, or with a warning of a field, did no better than predicting no change, and those with a gap of over 6 eV were about 1.2 eV off. The work and the dipole are unchecked. About a fifth of the library was added after this comparison: most of its magnets, ordered alloys and semimetals, every crystal of over 24 atoms, and those with Pr, Nd or a noble gas.", "properties": {"valence offset": {"bar": "missed, with a mean error in a change of 0.92 eV, against a bar of 0.35 and 1.76 for predicting no change", "least_change_taken_as_resolved": "0.95 eV"}, "conduction offset": {"bar": "missed, with a mean error in a change of 0.70 eV, against a bar of 0.35 and 1.42 for predicting no change", "least_change_taken_as_resolved": "0.95 eV"}}}, "known_limit": "Our DFT code often warns that a k-mesh, which is shifted off Γ, lacks the crystal's symmetry. For 107 bulk crystals with that warning, the HSE06 gaps were within 0.1 eV of VASP's. Its effect on the slabs is untested.", "warnings": ["Nothing tests how far the two crystals would react in time, or whether this interface could be grown. Other faces, endings or oxygen contents can give very different values."], "caution": "Some of these results are doubtful; see the notes after them.", "substrate": {"formula": "La2Zr2O7", "space_group": "Fd-3m", "lattice_lengths_A": [10.784, 10.784, 10.784], "face": "(110)", "cells_in_the_ending": 1, "outer_planes_before_relaxing": "O₂, LaZr at 0.3 Å, O₂ at 0.7 Å, La₂Zr₂O₆ at 2.2 Å (the cut goes through a plane of O₄, and leaves it partly filled, with O₂)", "on_the_relaxed_bare_face": "each element's outermost atom lies at a depth of 0.0 Å for O, 0.2 Å for La and 0.3 Å for Zr", "hse06_gap_eV": 5.55, "r2scan_rvv10_gap_without_spin_orbit_coupling_eV": 4.49, "spin_orbit_coupling_included": true, "bare_ionisation_energy_eV": 6.65, "bare_electron_affinity_eV": 1.1}, "film": {"formula": "AlAs", "space_group": "F-43m", "lattice_lengths_A": [5.667, 5.667, 5.667], "face": "(110)", "cells_in_the_ending": 1, "outer_planes_before_relaxing": "AlAs, AlAs at 2.0 Å", "on_the_relaxed_bare_face": "each element's outermost atom lies at a depth of 0.0 Å for As and 0.7 Å for Al", "note": "The lattice lengths are the unstrained crystal's, and the bare levels the strained film's.", "hse06_gap_eV": 1.98, "r2scan_rvv10_gap_without_spin_orbit_coupling_eV": 1.76, "spin_orbit_coupling_included": true, "bare_ionisation_energy_eV": 5.54, "bare_electron_affinity_eV": 3.56}, "fit": "4 cells of AlAs(110) on 1 of La₂Zr₂O₇(110), with [1-10] along [1-10], in 82.2 Å² and 182 atoms; the film is strained by −4.9% and −4.9% in the plane and +3.3% along its normal", "values": {"valence_offset_eV": 2.89, "conduction_offset_eV": -0.68, "work_of_separation_J_per_m2": 1.1, "shortest_distance_across_A": 1.78, "interface_dipole_eV": 1.78, "alignment": "straddling (type I), with the lower conduction edge in AlAs and the higher valence edge in AlAs"}, "standard_errors": {}, "definitions": {"valence_offset_eV": "The film's valence edge less the substrate's.", "conduction_offset_eV": "The film's conduction edge less the substrate's.", "work_of_separation_J_per_m2": "The energy to part the interface into two relaxed slabs, with the film still strained.", "shortest_distance_across_A": "The shortest distance between an atom of the substrate and one of the film.", "interface_dipole_eV": "How far joining raises the film's levels against the substrate's, from where a common vacuum level puts them."}, "search": ["the learned potential PET-MAD, with D3's dispersion, relaxed 32 placings, and has a work of separation of 1.07 J/m² for this one", "La₂Zr₂O₇ ends, before relaxing and in one cell of its face, in O₂, LaZr at 0.3 Å, O₂ at 0.7 Å, La₂Zr₂O₆ at 2.2 Å (the cut goes through a plane of O₄, and leaves it partly filled, with O₂)", "AlAs ends, before relaxing and in one cell of its face, in AlAs, AlAs at 2.0 Å"], "other_endings": [], "bonding": "shortest distance across 1.78 Å (Al–O, the film's atom first); contacts within 1.17 times their covalent radii and 0.7 Å of both atoms' shortest: Al–O 2.4 per nm² at 1.78–1.79 Å, As–La 2.4 per nm² at 3.00–3.70 Å, As–Zr 1.2 per nm² at 3.00 Å", "structure": {"cell_A": [[7.625, 0.0, 0.0], [0.0, 10.784, 0.0], [0.0, 0.0, 51.2]], "symbols": "O O La Zr O O La La Zr Zr O O O O O O O O O O La La Zr Zr O O O O La La Zr Zr O O O O O O O O O O La La Zr Zr O O O O La La Zr Zr O O O O O O O O O O La La Zr Zr O O O O La La Zr Zr O O O O O O O O O O La La Zr Zr O O O O La La Zr Zr O O O O O O O O La Zr O O Al As Al As Al As Al As Al As Al As Al As Al As Al As Al As Al As Al As Al As Al As Al As Al As Al As Al As Al As Al As Al As Al As Al As Al As Al As Al As Al As Al As Al As Al As Al As Al As Al As Al As Al As Al As", "substrate_atoms": 110, "positions_from_the_learned_potential_A": [[5.93, 8.13, 6.51], [1.7, 8.14, 6.51], [3.81, 9.62, 6.74], [7.62, 9.26, 6.83], [1.49, 0.01, 7.06], [6.13, 0.01, 7.06], [1.93, 6.74, 8.51], [5.7, 6.74, 8.51], [1.81, 1.2, 8.68], [5.82, 1.2, 8.68], [3.81, 8.34, 8.55], [0.0, 5.55, 8.66], [0.0, 2.13, 8.6], [3.81, 0.68, 8.38], [0.0, 8.57, 8.67], [3.81, 5.23, 8.59], [1.6, 10.75, 10.2], [2.25, 2.71, 10.05], [5.37, 2.71, 10.05], [6.03, 10.75, 10.2], [7.62, 4.05, 10.35], [3.81, 9.31, 10.59], [7.62, 9.36, 10.58], [3.81, 4.12, 10.36], [6.03, 8.11, 10.84], [5.38, 5.39, 10.87], [2.24, 5.39, 10.86], [1.6, 8.11, 10.84], [5.72, 1.35, 12.4], [1.91, 1.35, 12.4], [5.72, 6.74, 12.4], [1.91, 6.74, 12.4], [0.0, 2.7, 12.4], [3.81, 0.0, 12.4], [3.81, 7.63, 12.4], [0.0, 5.85, 12.4], [3.81, 3.16, 12.4], [0.0, 10.32, 12.4], [5.39, 5.39, 13.98], [6.05, 8.09, 13.98], [1.58, 8.09, 13.98], [2.23, 5.39, 13.98], [3.81, 9.44, 14.3], [0.0, 4.04, 14.3], [3.81, 4.04, 14.3], [0.0, 9.44, 14.3], [2.23, 2.7, 14.63], [1.58, 0.0, 14.63], [6.05, 0.0, 14.63], [5.39, 2.7, 14.63], [1.91, 6.74, 16.21], [5.72, 6.74, 16.21], [1.91, 1.35, 16.21], [5.72, 1.35, 16.21], [3.81, 8.09, 16.21], [0.0, 5.39, 16.21], [0.0, 2.23, 16.21], [3.81, 0.46, 16.21], [0.0, 8.55, 16.21], [3.81, 4.93, 16.21], [1.58, 0.0, 17.79], [2.23, 2.7, 17.79], [5.39, 2.7, 17.79], [6.05, 0.0, 17.79], [0.0, 4.04, 18.12], [3.81, 9.44, 18.12], [0.0, 9.44, 18.12], [3.81, 4.04, 18.12], [6.05, 8.09, 18.44], [5.39, 5.39, 18.44], [2.23, 5.39, 18.44], [1.58, 8.09, 18.44], [5.72, 1.35, 20.02], [1.91, 1.35, 20.02], [5.72, 6.74, 20.02], [1.91, 6.74, 20.02], [0.0, 2.7, 20.02], [3.81, 0.0, 20.02], [3.81, 7.63, 20.02], [0.0, 5.85, 20.02], [3.81, 3.16, 20.02], [0.0, 10.32, 20.02], [5.34, 5.4, 21.53], [6.08, 8.18, 21.48], [1.6, 8.1, 21.63], [2.23, 5.45, 21.62], [3.89, 9.24, 21.84], [7.56, 4.13, 21.99], [3.81, 4.13, 22.0], [0.01, 9.37, 21.9], [2.18, 2.77, 22.24], [1.64, 10.78, 22.2], [6.0, 10.78, 22.22], [5.4, 2.76, 22.27], [1.92, 6.66, 23.86], [5.6, 6.5, 24.42], [1.82, 1.33, 23.65], [5.8, 1.31, 23.68], [3.87, 8.17, 23.93], [7.55, 5.59, 23.75], [7.61, 2.22, 23.85], [3.8, 1.01, 24.11], [7.6, 8.58, 23.88], [3.79, 5.13, 23.83], [1.53, 10.75, 25.13], [6.04, 10.74, 25.16], [3.77, 9.79, 25.65], [7.61, 9.52, 25.63], [5.94, 8.34, 26.32], [1.66, 8.38, 26.3], [5.71, 1.85, 43.95], [7.62, 6.05, 44.69], [7.62, 5.02, 42.47], [5.72, 3.58, 42.3], [5.72, 2.28, 40.25], [7.62, 6.24, 40.32], [7.62, 5.01, 38.22], [5.72, 3.58, 38.22], [5.71, 2.31, 36.15], [7.62, 6.28, 36.15], [7.62, 5.01, 34.08], [5.72, 3.58, 34.08], [5.7, 2.26, 32.07], [7.62, 6.31, 32.03], [7.61, 5.1, 29.91], [5.7, 3.69, 30.13], [5.78, 2.03, 28.5], [7.6, 5.82, 27.64], [5.71, 7.24, 43.95], [7.62, 0.66, 44.69], [7.62, 10.41, 42.47], [5.72, 8.97, 42.3], [5.72, 7.67, 40.25], [7.62, 0.85, 40.32], [7.62, 10.4, 38.22], [5.72, 8.97, 38.22], [5.71, 7.7, 36.15], [7.62, 0.88, 36.15], [7.62, 10.4, 34.08], [5.72, 8.97, 34.08], [5.7, 7.71, 31.99], [0.0, 0.86, 32.0], [0.01, 10.31, 29.95], [5.73, 8.88, 29.86], [5.81, 7.41, 27.84], [0.0, 0.77, 27.81], [1.9, 1.85, 43.95], [3.81, 6.05, 44.69], [3.81, 5.02, 42.47], [1.9, 3.58, 42.3], [1.9, 2.28, 40.25], [3.81, 6.24, 40.32], [3.81, 5.01, 38.22], [1.9, 3.58, 38.22], [1.9, 2.31, 36.15], [3.81, 6.28, 36.15], [3.81, 5.01, 34.08], [1.9, 3.58, 34.08], [1.92, 2.28, 32.07], [3.81, 6.27, 31.97], [3.81, 5.13, 29.77], [1.91, 3.7, 30.13], [1.84, 2.04, 28.5], [3.82, 6.05, 27.52], [1.9, 7.24, 43.95], [3.81, 0.66, 44.69], [3.81, 10.41, 42.47], [1.9, 8.97, 42.3], [1.9, 7.67, 40.25], [3.81, 0.85, 40.32], [3.81, 10.4, 38.22], [1.9, 8.97, 38.22], [1.9, 7.7, 36.15], [3.81, 0.88, 36.15], [3.81, 10.4, 34.08], [1.9, 8.97, 34.08], [1.92, 7.72, 31.98], [3.81, 0.82, 31.98], [3.8, 10.29, 29.91], [1.9, 8.84, 29.82], [1.81, 7.37, 27.76], [3.81, 0.95, 27.88]], "relaxed_positions_A": [[5.93, 8.13, 6.51], [1.7, 8.14, 6.51], [3.81, 9.62, 6.74], [7.62, 9.26, 6.83], [1.49, 0.01, 7.06], [6.13, 0.01, 7.06], [1.93, 6.74, 8.51], [5.7, 6.74, 8.51], [1.81, 1.2, 8.68], [5.82, 1.2, 8.68], [3.81, 8.34, 8.55], [0.0, 5.55, 8.66], [0.0, 2.13, 8.6], [3.81, 0.68, 8.38], [0.0, 8.57, 8.67], [3.81, 5.23, 8.59], [1.6, 10.75, 10.2], [2.25, 2.71, 10.05], [5.37, 2.71, 10.05], [6.03, 10.75, 10.2], [7.62, 4.05, 10.35], [3.81, 9.31, 10.59], [7.62, 9.36, 10.58], [3.81, 4.12, 10.36], [6.03, 8.11, 10.84], [5.38, 5.39, 10.87], [2.24, 5.39, 10.86], [1.6, 8.11, 10.84], [5.72, 1.35, 12.4], [1.91, 1.35, 12.4], [5.72, 6.74, 12.4], [1.91, 6.74, 12.4], [0.0, 2.7, 12.4], [3.81, 0.0, 12.4], [3.81, 7.63, 12.4], [0.0, 5.85, 12.4], [3.81, 3.16, 12.4], [0.0, 10.32, 12.4], [5.39, 5.39, 13.98], [6.05, 8.09, 13.98], [1.58, 8.09, 13.98], [2.23, 5.39, 13.98], [3.81, 9.44, 14.3], [0.0, 4.04, 14.3], [3.81, 4.04, 14.3], [0.0, 9.44, 14.3], [2.23, 2.7, 14.63], [1.58, 0.0, 14.63], [6.05, 0.0, 14.63], [5.39, 2.7, 14.63], [1.91, 6.74, 16.21], [5.72, 6.74, 16.21], [1.91, 1.35, 16.21], [5.72, 1.35, 16.21], [3.81, 8.09, 16.21], [0.0, 5.39, 16.21], [0.0, 2.23, 16.21], [3.81, 0.46, 16.21], [0.0, 8.55, 16.21], [3.81, 4.93, 16.21], [1.58, 0.0, 17.79], [2.23, 2.7, 17.79], [5.39, 2.7, 17.79], [6.05, 0.0, 17.79], [0.0, 4.04, 18.12], [3.81, 9.44, 18.12], [0.0, 9.44, 18.12], [3.81, 4.04, 18.12], [6.05, 8.09, 18.44], [5.39, 5.39, 18.44], [2.23, 5.39, 18.44], [1.58, 8.09, 18.44], [5.72, 1.35, 20.02], [1.91, 1.35, 20.02], [5.72, 6.74, 20.02], [1.91, 6.74, 20.02], [0.0, 2.7, 20.02], [3.81, 0.0, 20.02], [3.81, 7.63, 20.02], [0.0, 5.85, 20.02], [3.81, 3.16, 20.02], [0.0, 10.32, 20.02], [5.35, 5.41, 21.55], [6.07, 8.17, 21.5], [1.6, 8.1, 21.63], [2.22, 5.44, 21.62], [3.88, 9.26, 21.85], [7.57, 4.12, 22.0], [3.81, 4.12, 22.0], [0.01, 9.37, 21.9], [2.19, 2.76, 22.24], [1.64, 10.78, 22.2], [6.01, 10.78, 22.22], [5.4, 2.76, 22.27], [1.91, 6.68, 23.85], [5.61, 6.52, 24.34], [1.82, 1.32, 23.66], [5.8, 1.31, 23.69], [3.86, 8.19, 23.92], [7.56, 5.58, 23.76], [7.62, 2.21, 23.84], [3.81, 0.93, 24.07], [7.6, 8.55, 23.88], [3.79, 5.13, 23.84], [1.53, 10.73, 25.13], [6.07, 10.72, 25.16], [3.79, 9.77, 25.67], [7.62, 9.49, 25.64], [5.93, 8.31, 26.3], [1.68, 8.33, 26.27], [5.72, 1.84, 44.0], [7.62, 6.04, 44.74], [7.63, 5.01, 42.51], [5.72, 3.57, 42.34], [5.72, 2.27, 40.29], [7.63, 6.23, 40.36], [7.63, 5.0, 38.26], [5.72, 3.57, 38.26], [5.72, 2.3, 36.19], [7.63, 6.26, 36.19], [7.63, 5.0, 34.12], [5.72, 3.57, 34.12], [5.71, 2.24, 32.11], [7.63, 6.32, 32.06], [7.62, 5.11, 29.94], [5.72, 3.69, 30.19], [5.8, 2.07, 28.51], [7.61, 5.79, 27.64], [5.72, 7.23, 44.0], [7.62, 0.65, 44.74], [7.63, 10.4, 42.51], [5.72, 8.96, 42.34], [5.72, 7.66, 40.29], [7.63, 0.84, 40.36], [7.63, 10.39, 38.26], [5.72, 8.96, 38.26], [5.72, 7.69, 36.19], [7.63, 0.87, 36.19], [7.63, 10.39, 34.12], [5.72, 8.96, 34.12], [5.71, 7.73, 32.01], [0.01, 0.82, 32.01], [0.02, 10.3, 29.94], [5.72, 8.85, 29.83], [5.8, 7.36, 27.81], [0.01, 0.78, 27.81], [1.9, 1.84, 44.0], [3.81, 6.04, 44.74], [3.82, 5.01, 42.51], [1.91, 3.57, 42.34], [1.91, 2.27, 40.29], [3.81, 6.23, 40.36], [3.81, 5.0, 38.26], [1.91, 3.57, 38.26], [1.91, 2.3, 36.19], [3.81, 6.26, 36.19], [3.81, 5.0, 34.12], [1.91, 3.57, 34.12], [1.92, 2.25, 32.11], [3.81, 6.27, 32.01], [3.82, 5.12, 29.81], [1.91, 3.7, 30.18], [1.84, 2.08, 28.5], [3.83, 5.98, 27.54], [1.9, 7.23, 44.0], [3.81, 0.65, 44.74], [3.82, 10.4, 42.51], [1.91, 8.96, 42.34], [1.91, 7.66, 40.29], [3.81, 0.84, 40.36], [3.81, 10.39, 38.26], [1.91, 8.96, 38.26], [1.91, 7.69, 36.19], [3.81, 0.87, 36.19], [3.81, 10.39, 34.12], [1.91, 8.96, 34.12], [1.92, 7.73, 32.0], [3.81, 0.79, 32.0], [3.8, 10.3, 29.9], [1.91, 8.82, 29.79], [1.83, 7.32, 27.73], [3.82, 0.99, 27.9]], "largest_force_eV_per_A": 0.035}, "notes_on_the_results": {"warnings": ["La₂Zr₂O₇'s bare levels, and so the dipole, are those of its partly filled plane, and may be far from a real surface's. So may the line-up, where the crystals hardly bond."]}, "run_times": ["structure search with the learned potential PET-MAD and D3 (182 atoms): 521 s on 16 vCPUs (AMD EPYC).", "r²SCAN+rVV10 potentials and edges of a bulk crystal in our DFT code, 2 runs (2 to 22 atoms): 4 to 9 s each on 16 vCPUs (AMD EPYC).", "HSE06 band edges of a bulk crystal in our DFT code (22 atoms): 13 s on 60 vCPUs (AMD EPYC).", "HSE06 band edges of a bulk crystal in our DFT code (2 atoms): 6 s on 16 vCPUs (AMD EPYC).", "r²SCAN+rVV10 relaxation of a slab in our DFT code, 3 runs (72 to 182 atoms): 68 to 365 s each on 16 vCPUs (AMD EPYC, Intel Xeon).", "r²SCAN+rVV10 single point of a slab in our DFT code, 3 runs (72 to 182 atoms): 46 to 248 s each on 16 vCPUs (AMD EPYC)."]}